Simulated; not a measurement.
{"material": "Cmme Pb₂OClF(010) on Pnma Sb₂S₃(100)", "family": "junctions of semiconductors and insulators", "design": {"substrate": "Sb2S3", "film": "Pb2OClF", "fit": 1}, "method": "One abrupt interface between two stoichiometric slabs in vacuum, at 0 K, with the film strained to the substrate. Indices are on the axes of each space group's standard setting. Each crystal was relaxed beforehand in r²SCAN+rVV10 in VASP. The learned potential PET-MAD ranked its faces and endings, and with D3 chose the arrangement, and but for magnetic metals and some other magnets set the film's thinning and inner displacements and each slab's far face, which DFT holds as they are. r²SCAN+rVV10 in our DFT code (PAW, 480 eV, dipole correction) relaxed up to 6 Å on each side of the interface, and the same atoms of each slab alone, for up to three pairs of endings. The values are those of the pair with the highest work of separation less the cost of its two cuts, which is the potential's less what the bare slabs gain in DFT. Band edges are those of the unstrained bulk crystals in HSE06, plus any spin–orbit shift from r²SCAN in VASP, lined up by the atoms' potentials in each slab's middle, and followed to the interface along any field there.", "check_against_measurements": {"summary": "The valence offsets were compared with published measurements on 103 pairs, whatever face was measured, and the conduction offsets on 40, many of them derived from measured gaps. They were 0.91 and 0.93 eV off (root mean square). Half of the valence offsets were within 0.38 eV, but 19 missed by over 1 eV, and the worst by 3.9 eV. Sorted afterwards, those with a face that is said to be made neutral by a partly filled plane, or with a warning of a field, did no better than predicting no change, and those with a gap of over 6 eV were about 1.2 eV off. The work and the dipole are unchecked. About a fifth of the library was added after this comparison: most of its magnets, ordered alloys and semimetals, every crystal of over 24 atoms, and those with Pr, Nd or a noble gas.", "properties": {"valence offset": {"bar": "missed, with a mean error in a change of 0.92 eV, against a bar of 0.35 and 1.76 for predicting no change", "least_change_taken_as_resolved": "0.95 eV"}, "conduction offset": {"bar": "missed, with a mean error in a change of 0.70 eV, against a bar of 0.35 and 1.42 for predicting no change", "least_change_taken_as_resolved": "0.95 eV"}}}, "known_limit": "Our DFT code often warns that a k-mesh, which is shifted off Γ, lacks the crystal's symmetry. For 107 bulk crystals with that warning, the HSE06 gaps were within 0.1 eV of VASP's. Its effect on the slabs is untested.", "warnings": ["Nothing tests how far the two crystals would react in time, or whether this interface could be grown. Other faces, endings or oxygen contents can give very different values."], "caution": "Some of these results are doubtful; see the notes after them.", "substrate": {"formula": "Sb2S3", "space_group": "Pnma", "lattice_lengths_A": [11.443, 3.839, 11.22], "face": "(100)", "cells_in_the_ending": 1, "outer_planes_before_relaxing": "S, SbS at 0.8 Å, SbS at 1.9 Å, SbS at 2.8 Å", "on_the_relaxed_bare_face": "each element's outermost atom lies at a depth of 0.0 Å for S and 0.7 Å for Sb", "hse06_gap_eV": 1.78, "r2scan_rvv10_gap_without_spin_orbit_coupling_eV": 1.47, "spin_orbit_coupling_included": true, "bare_ionisation_energy_eV": 5.78, "bare_electron_affinity_eV": 4.0}, "film": {"formula": "Pb2OClF", "space_group": "Cmme", "lattice_lengths_A": [5.727, 12.467, 5.735], "face": "(010)", "cells_in_the_ending": 1, "outer_planes_before_relaxing": "Cl, Pb₂ at 1.8 Å (the cut goes through a plane of Cl₂, and leaves it partly filled, with Cl)", "on_the_relaxed_bare_face": "each element's outermost atom lies at a depth of 0.0 Å for Cl, 1.4 Å for Pb, 2.8 Å for O and 2.8 Å for F", "note": "The lattice lengths are the unstrained crystal's, and the bare levels the strained film's.", "hse06_gap_eV": 3.34, "r2scan_rvv10_gap_without_spin_orbit_coupling_eV": 2.87, "spin_orbit_coupling_included": true, "bare_ionisation_energy_eV": 7.26, "bare_electron_affinity_eV": 3.92}, "fit": "4 cells of Pb₂OClF(010) on 3 of Sb₂S₃(100), with [100] along [001], in 129.2 Å² and 240 atoms; the film is strained by +0.4% and −2.0% in the plane and +0.9% along its normal", "values": {"valence_offset_eV": -1.38, "conduction_offset_eV": 0.17, "work_of_separation_J_per_m2": 0.22, "shortest_distance_across_A": 3.16, "interface_dipole_eV": 0.09, "alignment": "straddling (type I), with the lower conduction edge in Sb₂S₃ and the higher valence edge in Sb₂S₃"}, "standard_errors": {}, "definitions": {"valence_offset_eV": "The film's valence edge less the substrate's.", "conduction_offset_eV": "The film's conduction edge less the substrate's.", "work_of_separation_J_per_m2": "The energy to part the interface into two relaxed slabs, with the film still strained.", "shortest_distance_across_A": "The shortest distance between an atom of the substrate and one of the film.", "interface_dipole_eV": "How far joining raises the film's levels against the substrate's, from where a common vacuum level puts them."}, "search": ["the learned potential PET-MAD, with D3's dispersion, relaxed 32 placings, and has a work of separation of 0.21 J/m² for this one", "Sb₂S₃ ends, before relaxing and in one cell of its face, in S, SbS at 0.8 Å, SbS at 1.9 Å, SbS at 2.8 Å", "Pb₂OClF ends, before relaxing and in one cell of its face, in Cl, Pb₂ at 1.8 Å (the cut goes through a plane of Cl₂, and leaves it partly filled, with Cl)"], "other_endings": [], "bonding": "shortest distance across 3.16 Å (Cl–Sb, the film's atom first); contacts within 1.17 times their covalent radii and 0.7 Å of both atoms' shortest: none", "structure": {"cell_A": [[0.0, 11.22, 0.0], [-11.517, 0.0, 0.0], [0.0, 0.0, 56.0]], "symbols": "S Sb S S Sb Sb S S Sb S S Sb S S Sb Sb S S Sb S S Sb S S Sb Sb S S Sb S S Sb S S Sb Sb S S Sb S S Sb S S Sb Sb S S Sb S S Sb S S Sb Sb S S Sb S S Sb S S Sb Sb S S Sb S S Sb S S Sb Sb S S Sb S S Sb S S Sb Sb S S Sb S S Sb S S Sb Sb S S Sb S S Sb S S Sb Sb S S Sb S S Sb S S Sb Sb S S Sb S Cl Pb Pb O O F F Pb Pb Cl Cl Pb Pb O O F F Pb Pb Cl Cl Pb Pb O O F F Pb Pb Cl Cl Pb Pb O O F F Pb Pb Cl Cl Pb Pb O O F F Pb Pb Cl Cl Pb Pb O O F F Pb Pb Cl Cl Pb Pb O O F F Pb Pb Cl Cl Pb Pb O O F F Pb Pb Cl Cl Pb Pb O O F F Pb Pb Cl Cl Pb Pb O O F F Pb Pb Cl Cl Pb Pb O O F F Pb Pb Cl Cl Pb Pb O O F F Pb Pb Cl", "substrate_atoms": 120, "positions_from_the_learned_potential_A": [[-6.73, 2.08, 6.95], [-4.81, 0.43, 7.64], [-4.81, 4.95, 7.69], [-6.72, 9.77, 8.77], [-6.73, 3.83, 8.88], [-4.8, 7.6, 9.63], [-4.8, 1.31, 9.91], [-6.72, 6.25, 10.66], [-6.73, 10.8, 11.0], [-4.8, 9.02, 11.68], [-6.72, 3.47, 12.68], [-4.8, 5.22, 13.33], [-4.8, 0.68, 13.6], [-6.72, 6.98, 14.45], [-6.72, 1.95, 14.7], [-4.8, 9.27, 15.35], [-4.8, 4.24, 15.6], [-6.72, 10.54, 16.45], [-6.72, 6.0, 16.72], [-4.8, 7.75, 17.37], [-6.72, 2.14, 18.4], [-4.8, 0.39, 19.05], [-4.8, 4.93, 19.33], [-6.72, 9.85, 20.17], [-6.72, 3.66, 20.42], [-4.8, 7.56, 21.07], [-4.8, 1.37, 21.32], [-6.72, 6.29, 22.17], [-6.72, 10.83, 22.44], [-4.8, 9.08, 23.09], [-6.74, 3.44, 24.1], [-4.79, 5.22, 24.77], [-4.81, 0.66, 25.08], [-6.7, 6.96, 25.89], [-6.7, 1.99, 26.14], [-4.81, 9.41, 26.85], [-4.79, 4.16, 26.99], [-6.67, 10.58, 28.06], [-6.72, 6.0, 28.14], [-4.78, 7.73, 28.87], [-2.89, 2.08, 6.95], [-0.97, 0.43, 7.64], [-0.97, 4.95, 7.69], [-2.88, 9.77, 8.77], [-2.89, 3.83, 8.88], [-0.96, 7.6, 9.63], [-0.96, 1.31, 9.91], [-2.88, 6.25, 10.66], [-2.89, 10.8, 11.0], [-0.97, 9.02, 11.68], [-2.88, 3.47, 12.68], [-0.96, 5.22, 13.33], [-0.96, 0.68, 13.6], [-2.88, 6.98, 14.45], [-2.88, 1.95, 14.7], [-0.96, 9.27, 15.35], [-0.96, 4.24, 15.6], [-2.88, 10.54, 16.45], [-2.88, 6.0, 16.72], [-0.96, 7.75, 17.37], [-2.88, 2.14, 18.4], [-0.96, 0.39, 19.05], [-0.96, 4.93, 19.33], [-2.88, 9.85, 20.17], [-2.88, 3.66, 20.42], [-0.96, 7.56, 21.07], [-0.96, 1.37, 21.32], [-2.88, 6.29, 22.17], [-2.88, 10.83, 22.44], [-0.96, 9.08, 23.09], [-2.87, 3.44, 24.09], [-0.95, 5.23, 24.77], [-0.92, 0.65, 25.1], [-2.87, 6.98, 25.81], [-2.87, 1.99, 26.13], [-0.94, 9.41, 26.92], [-0.96, 4.18, 27.01], [-2.9, 10.62, 27.93], [-2.88, 6.04, 28.09], [-0.96, 7.68, 28.85], [-10.57, 2.08, 6.95], [-8.65, 0.43, 7.64], [-8.65, 4.95, 7.69], [-10.56, 9.77, 8.77], [-10.56, 3.83, 8.88], [-8.64, 7.6, 9.63], [-8.64, 1.31, 9.91], [-10.56, 6.25, 10.66], [-10.57, 10.8, 11.0], [-8.64, 9.02, 11.68], [-10.56, 3.47, 12.68], [-8.64, 5.22, 13.33], [-8.64, 0.68, 13.6], [-10.56, 6.98, 14.45], [-10.56, 1.95, 14.7], [-8.64, 9.27, 15.35], [-8.64, 4.24, 15.6], [-10.56, 10.54, 16.45], [-10.56, 6.0, 16.72], [-8.64, 7.75, 17.37], [-10.56, 2.14, 18.4], [-8.64, 0.39, 19.05], [-8.64, 4.93, 19.33], [-10.56, 9.85, 20.17], [-10.56, 3.66, 20.42], [-8.64, 7.56, 21.07], [-8.64, 1.37, 21.32], [-10.56, 6.29, 22.17], [-10.56, 10.83, 22.44], [-8.64, 9.08, 23.09], [-10.53, 3.45, 24.12], [-8.62, 5.24, 24.78], [-8.64, 0.63, 25.14], [-10.56, 6.93, 25.91], [-10.55, 2.0, 26.15], [-8.64, 9.45, 26.96], [-8.62, 4.23, 27.04], [-10.57, 10.57, 28.16], [-10.55, 5.97, 28.14], [-8.65, 7.64, 28.84], [-4.96, 4.63, 49.05], [-5.07, 7.43, 47.55], [-8.28, 4.62, 47.6], [-9.46, 6.04, 46.25], [-9.45, 8.81, 46.26], [-6.59, 6.06, 46.22], [-6.59, 8.79, 46.22], [-8.2, 7.43, 44.91], [-4.99, 4.62, 44.95], [-5.02, 7.42, 43.07], [-8.21, 4.62, 43.07], [-5.01, 4.61, 41.24], [-8.22, 7.43, 41.25], [-9.49, 8.83, 39.93], [-9.49, 6.02, 39.93], [-6.61, 8.82, 39.92], [-6.61, 6.02, 39.93], [-8.22, 4.63, 38.61], [-5.01, 7.42, 38.61], [-5.02, 4.61, 36.78], [-8.21, 7.43, 36.78], [-5.05, 7.42, 34.95], [-8.25, 4.64, 34.91], [-9.53, 6.04, 33.58], [-9.54, 8.81, 33.6], [-6.63, 6.04, 33.6], [-6.63, 8.8, 33.62], [-8.17, 7.45, 32.28], [-4.94, 10.22, 32.24], [-8.29, 4.57, 30.74], [-10.72, 4.63, 49.05], [-10.83, 7.43, 47.55], [-2.52, 4.62, 47.6], [-3.7, 6.04, 46.25], [-3.7, 8.81, 46.26], [-0.83, 6.06, 46.22], [-0.83, 8.79, 46.22], [-2.44, 7.43, 44.91], [-10.75, 4.62, 44.95], [-10.78, 7.42, 43.07], [-2.45, 4.62, 43.07], [-10.77, 4.61, 41.24], [-2.46, 7.43, 41.25], [-3.73, 8.83, 39.93], [-3.74, 6.02, 39.93], [-0.85, 8.82, 39.92], [-0.86, 6.02, 39.93], [-2.46, 4.63, 38.61], [-10.77, 7.42, 38.61], [-10.78, 4.61, 36.78], [-2.45, 7.43, 36.78], [-10.8, 7.42, 34.94], [-2.49, 4.63, 34.92], [-3.79, 6.03, 33.61], [-3.79, 8.79, 33.61], [-0.88, 6.03, 33.62], [-0.89, 8.76, 33.63], [-2.42, 7.44, 32.28], [-10.71, 10.23, 32.24], [-2.43, 4.54, 30.83], [-4.96, 10.24, 49.05], [-5.07, 1.82, 47.55], [-8.28, 10.23, 47.6], [-9.46, 0.43, 46.25], [-9.45, 3.2, 46.26], [-6.59, 0.45, 46.22], [-6.59, 3.18, 46.22], [-8.2, 1.82, 44.91], [-4.99, 10.23, 44.95], [-5.02, 1.81, 43.07], [-8.21, 10.23, 43.07], [-5.01, 10.22, 41.24], [-8.22, 1.82, 41.25], [-9.49, 3.22, 39.93], [-9.49, 0.41, 39.93], [-6.61, 3.21, 39.92], [-6.61, 0.41, 39.93], [-8.22, 10.24, 38.61], [-5.01, 1.81, 38.61], [-5.02, 10.22, 36.78], [-8.21, 1.82, 36.78], [-5.05, 1.82, 34.97], [-8.25, 10.23, 34.9], [-9.55, 0.44, 33.63], [-9.55, 3.22, 33.62], [-6.63, 0.46, 33.64], [-6.63, 3.22, 33.63], [-8.17, 1.81, 32.33], [-4.97, 4.62, 32.29], [-8.19, 10.31, 31.02], [-10.72, 10.24, 49.05], [-10.83, 1.82, 47.55], [-2.52, 10.23, 47.6], [-3.7, 0.43, 46.25], [-3.7, 3.2, 46.26], [-0.83, 0.45, 46.22], [-0.83, 3.18, 46.22], [-2.44, 1.82, 44.91], [-10.75, 10.23, 44.95], [-10.78, 1.81, 43.07], [-2.45, 10.23, 43.07], [-10.77, 10.22, 41.24], [-2.46, 1.82, 41.25], [-3.73, 3.22, 39.93], [-3.74, 0.41, 39.93], [-0.85, 3.21, 39.92], [-0.86, 0.41, 39.93], [-2.46, 10.24, 38.61], [-10.77, 1.81, 38.61], [-10.78, 10.22, 36.78], [-2.45, 1.82, 36.78], [-10.8, 1.82, 34.97], [-2.49, 10.22, 34.9], [-3.8, 0.43, 33.63], [-3.79, 3.2, 33.62], [-0.88, 0.46, 33.67], [-0.88, 3.2, 33.65], [-2.41, 1.79, 32.35], [-10.74, 4.62, 32.28], [-2.34, 10.23, 31.12]], "relaxed_positions_A": [[-6.73, 2.08, 6.95], [-4.81, 0.43, 7.64], [-4.81, 4.95, 7.69], [-6.72, 9.77, 8.77], [-6.73, 3.83, 8.88], [-4.8, 7.6, 9.63], [-4.8, 1.31, 9.91], [-6.72, 6.25, 10.66], [-6.73, 10.8, 11.0], [-4.8, 9.02, 11.68], [-6.72, 3.47, 12.68], [-4.8, 5.22, 13.33], [-4.8, 0.68, 13.6], [-6.72, 6.98, 14.45], [-6.72, 1.95, 14.7], [-4.8, 9.27, 15.35], [-4.8, 4.24, 15.6], [-6.72, 10.54, 16.45], [-6.72, 6.0, 16.72], [-4.8, 7.75, 17.37], [-6.72, 2.14, 18.4], [-4.8, 0.39, 19.05], [-4.8, 4.93, 19.33], [-6.72, 9.85, 20.17], [-6.72, 3.66, 20.42], [-4.8, 7.56, 21.07], [-4.8, 1.37, 21.32], [-6.72, 6.29, 22.17], [-6.72, 10.83, 22.44], [-4.8, 9.08, 23.09], [-6.73, 3.45, 24.11], [-4.79, 5.22, 24.77], [-4.81, 0.65, 25.06], [-6.71, 6.97, 25.9], [-6.71, 1.96, 26.13], [-4.8, 9.38, 26.87], [-4.79, 4.18, 27.0], [-6.68, 10.59, 28.04], [-6.72, 6.0, 28.15], [-4.78, 7.75, 28.88], [-2.89, 2.08, 6.95], [-0.97, 0.43, 7.64], [-0.97, 4.95, 7.69], [-2.88, 9.77, 8.77], [-2.89, 3.83, 8.88], [-0.96, 7.6, 9.63], [-0.96, 1.31, 9.91], [-2.88, 6.25, 10.66], [-2.89, 10.8, 11.0], [-0.97, 9.02, 11.68], [-2.88, 3.47, 12.68], [-0.96, 5.22, 13.33], [-0.96, 0.68, 13.6], [-2.88, 6.98, 14.45], [-2.88, 1.95, 14.7], [-0.96, 9.27, 15.35], [-0.96, 4.24, 15.6], [-2.88, 10.54, 16.45], [-2.88, 6.0, 16.72], [-0.96, 7.75, 17.37], [-2.88, 2.14, 18.4], [-0.96, 0.39, 19.05], [-0.96, 4.93, 19.33], [-2.88, 9.85, 20.17], [-2.88, 3.66, 20.42], [-0.96, 7.56, 21.07], [-0.96, 1.37, 21.32], [-2.88, 6.29, 22.17], [-2.88, 10.83, 22.44], [-0.96, 9.08, 23.09], [-2.87, 3.45, 24.09], [-0.95, 5.23, 24.77], [-0.93, 0.65, 25.08], [-2.87, 7.0, 25.82], [-2.88, 1.96, 26.12], [-0.93, 9.4, 26.93], [-0.96, 4.2, 27.01], [-2.89, 10.63, 27.91], [-2.87, 6.05, 28.09], [-0.95, 7.7, 28.87], [-10.57, 2.08, 6.95], [-8.65, 0.43, 7.64], [-8.65, 4.95, 7.69], [-10.56, 9.77, 8.77], [-10.56, 3.83, 8.88], [-8.64, 7.6, 9.63], [-8.64, 1.31, 9.91], [-10.56, 6.25, 10.66], [-10.57, 10.8, 11.0], [-8.64, 9.02, 11.68], [-10.56, 3.47, 12.68], [-8.64, 5.22, 13.33], [-8.64, 0.68, 13.6], [-10.56, 6.98, 14.45], [-10.56, 1.95, 14.7], [-8.64, 9.27, 15.35], [-8.64, 4.24, 15.6], [-10.56, 10.54, 16.45], [-10.56, 6.0, 16.72], [-8.64, 7.75, 17.37], [-10.56, 2.14, 18.4], [-8.64, 0.39, 19.05], [-8.64, 4.93, 19.33], [-10.56, 9.85, 20.17], [-10.56, 3.66, 20.42], [-8.64, 7.56, 21.07], [-8.64, 1.37, 21.32], [-10.56, 6.29, 22.17], [-10.56, 10.83, 22.44], [-8.64, 9.08, 23.09], [-10.53, 3.45, 24.12], [-8.63, 5.25, 24.78], [-8.64, 0.64, 25.11], [-10.56, 6.94, 25.91], [-10.56, 1.98, 26.14], [-8.64, 9.43, 26.97], [-8.62, 4.24, 27.04], [-10.56, 10.58, 28.14], [-10.55, 5.97, 28.15], [-8.65, 7.66, 28.85], [-4.96, 4.63, 49.02], [-5.07, 7.43, 47.52], [-8.28, 4.63, 47.57], [-9.46, 6.05, 46.22], [-9.46, 8.82, 46.23], [-6.59, 6.06, 46.2], [-6.59, 8.8, 46.19], [-8.2, 7.44, 44.88], [-4.99, 4.63, 44.92], [-5.02, 7.43, 43.04], [-8.21, 4.63, 43.04], [-5.01, 4.62, 41.22], [-8.22, 7.44, 41.22], [-9.49, 8.83, 39.9], [-9.49, 6.03, 39.9], [-6.61, 8.83, 39.9], [-6.62, 6.03, 39.9], [-8.22, 4.63, 38.58], [-5.01, 7.42, 38.58], [-5.02, 4.62, 36.75], [-8.21, 7.43, 36.75], [-5.05, 7.42, 34.94], [-8.24, 4.64, 34.9], [-9.54, 6.05, 33.58], [-9.54, 8.81, 33.6], [-6.63, 6.05, 33.59], [-6.63, 8.8, 33.62], [-8.16, 7.46, 32.28], [-4.95, 10.23, 32.26], [-8.3, 4.59, 30.73], [-10.72, 4.63, 49.02], [-10.83, 7.43, 47.52], [-2.53, 4.63, 47.57], [-3.7, 6.05, 46.22], [-3.7, 8.82, 46.23], [-0.83, 6.06, 46.2], [-0.83, 8.8, 46.19], [-2.44, 7.44, 44.88], [-10.75, 4.63, 44.92], [-10.78, 7.43, 43.04], [-2.45, 4.63, 43.04], [-10.77, 4.62, 41.22], [-2.46, 7.44, 41.22], [-3.74, 8.83, 39.9], [-3.74, 6.03, 39.9], [-0.86, 8.83, 39.9], [-0.86, 6.03, 39.9], [-2.46, 4.63, 38.58], [-10.77, 7.42, 38.58], [-10.78, 4.62, 36.75], [-2.45, 7.43, 36.75], [-10.8, 7.43, 34.93], [-2.49, 4.63, 34.91], [-3.79, 6.03, 33.61], [-3.8, 8.8, 33.61], [-0.88, 6.04, 33.61], [-0.88, 8.75, 33.62], [-2.42, 7.45, 32.29], [-10.71, 10.24, 32.26], [-2.42, 4.56, 30.84], [-4.96, 10.24, 49.02], [-5.07, 1.82, 47.52], [-8.28, 10.24, 47.57], [-9.46, 0.44, 46.22], [-9.46, 3.21, 46.23], [-6.59, 0.45, 46.2], [-6.59, 3.19, 46.19], [-8.2, 1.83, 44.88], [-4.99, 10.24, 44.92], [-5.02, 1.82, 43.04], [-8.21, 10.24, 43.04], [-5.01, 10.23, 41.22], [-8.22, 1.83, 41.22], [-9.49, 3.22, 39.9], [-9.49, 0.42, 39.9], [-6.61, 3.22, 39.9], [-6.62, 0.42, 39.9], [-8.22, 10.24, 38.58], [-5.01, 1.81, 38.58], [-5.02, 10.23, 36.75], [-8.21, 1.82, 36.75], [-5.05, 1.82, 34.97], [-8.24, 10.24, 34.89], [-9.55, 0.45, 33.62], [-9.55, 3.22, 33.61], [-6.64, 0.48, 33.63], [-6.64, 3.22, 33.62], [-8.17, 1.81, 32.33], [-4.96, 4.62, 32.3], [-8.19, 10.31, 31.03], [-10.72, 10.24, 49.02], [-10.83, 1.82, 47.52], [-2.53, 10.24, 47.57], [-3.7, 0.44, 46.22], [-3.7, 3.21, 46.23], [-0.83, 0.45, 46.2], [-0.83, 3.19, 46.19], [-2.44, 1.83, 44.88], [-10.75, 10.24, 44.92], [-10.78, 1.82, 43.04], [-2.45, 10.24, 43.04], [-10.77, 10.23, 41.22], [-2.46, 1.83, 41.22], [-3.74, 3.22, 39.9], [-3.74, 0.42, 39.9], [-0.86, 3.22, 39.9], [-0.86, 0.42, 39.9], [-2.46, 10.24, 38.58], [-10.77, 1.81, 38.58], [-10.78, 10.23, 36.75], [-2.45, 1.82, 36.75], [-10.79, 1.83, 34.97], [-2.48, 10.22, 34.9], [-3.8, 0.44, 33.64], [-3.79, 3.2, 33.62], [-0.88, 0.47, 33.67], [-0.88, 3.19, 33.63], [-2.41, 1.79, 32.35], [-10.74, 4.63, 32.29], [-2.35, 10.23, 31.13]], "largest_force_eV_per_A": 0.03}, "notes_on_the_results": {"warnings": ["Pb₂OClF's bare levels, and so the dipole, are those of its partly filled plane, and may be far from a real surface's. So may the line-up, where the crystals hardly bond."]}, "run_times": ["structure search with the learned potential PET-MAD and D3 (240 atoms): 666 s on 16 vCPUs (AMD EPYC).", "r²SCAN+rVV10 potentials and edges of a bulk crystal in our DFT code, 2 runs (10 to 20 atoms): 6 to 8 s each on 16 vCPUs (AMD EPYC).", "HSE06 band edges of a bulk crystal in our DFT code, 2 runs (10 to 20 atoms): 8 to 18 s each on 16 vCPUs (AMD EPYC).", "r²SCAN+rVV10 relaxation of a slab in our DFT code, 3 runs (120 to 240 atoms): 120 to 767 s each on 16 vCPUs (AMD EPYC).", "r²SCAN+rVV10 single point of a slab in our DFT code, 3 runs (120 to 240 atoms): 74 to 430 s each on 16 vCPUs (AMD EPYC, Intel Xeon)."]}